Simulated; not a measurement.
{"formula": "CmHCl2", "space_group": "R3m", "property": "effective masses", "method": {"name": "r²SCAN+rVV10 without spin–orbit coupling or phonons, as the bare bands' conductivity masses, averaged over each edge's carriers at 300 K", "program": "The DFT code and BoltzTraP2 26.3.1", "known_error": "We have no test on magnets or on bands as narrow as its electrons', whose masses depend strongly on the functional, and whose real carriers often hop as small polarons."}, "notes": ["A carrier's mass is the harmonic mean over directions.", "The distance to the next band is the least at one k-point, among the states within 0.1 eV of the edge.", "The masses are averaged over magnetic domains.", "The moments are held in their order, which a real crystal may have lost at 300 K. Another order, even of nearly the same energy, can halve or double a heavy mass.", "Values are capped at 50 mₑ. A heavier mass is only rough, and the interpolation's noise can make it far too light.", "In reality an actinide's 5f bands are much changed by spin–orbit coupling and by correlation, which are left out, so the figures for any edge that is made of them are only a rough guide.", "The remaining notes are on the crystal's structure and ground state.", "Nearly all the compounds of Cm from which the hull is built are copies of like elements' compounds, so a missing competing phase is likelier than usual.", "The gap of a halide in r²SCAN+rVV10 is typically 25 to 35% too narrow, by our tests.", "With spin–orbit coupling a gap in r²SCAN+rVV10 is usually too narrow, so it needn't be nearer the real one than the gap without.", "r²SCAN+rVV10 can choose the wrong magnetic order, or give one to a crystal that really has none."], "caution": "Some of these results are doubtful; see the notes after them.", "values": {"electron_mass_mₑ": 12, "electron_masses_by_direction_mₑ": {"in the ab plane": 8.3, "along c": "over 50"}, "electron_density_of_states_mass_mₑ": 13, "effective_density_of_conduction_states_at_300_K_per_cm3": 1.1e+21, "distance_to_the_next_conduction_band_of_its_spin_eV": 0.1, "hole_mass_mₑ": 1.9, "hole_masses_by_direction_mₑ": {"in the ab plane": 1.9, "along c": 2.0}, "hole_density_of_states_mass_mₑ": 2.0, "effective_density_of_valence_states_at_300_K_per_cm3": 7.3e+19, "distance_to_the_next_valence_band_of_its_spin_eV": 0.77}, "structure": {"cell": {"a": 3.836, "c": 19.445}, "sites": [["Cm", "3a", 0, 0, 0], ["H", "3a", 0, 0, 0.3334], ["Cl", "3a", 0, 0, 0.5752], ["Cl", "3a", 0, 0, 0.7581]], "relaxed_in": "r²SCAN+rVV10", "starting_structure": "a guess, made by putting other elements into another crystal's structure, with its cell estimated from like compounds, by learned potentials and a fit to DFT's volumes"}, "ground_state": {"method": "r²SCAN+rVV10", "program": "dft", "energy_above_hull_meV_per_atom": 0, "magnetic_order": "antiferromagnetic"}, "notes_on_the_results": {"notes": ["Electrons: 8.31 mₑ in the ab plane and 580 along c, with a harmonic mean of 12.4. Their density-of-states mass, with all bands and valleys, is 12.7 mₑ. At the edge's own wavevector, the next band of its spin lies 0.28 eV higher. Among the states within 0.1 eV of the edge, that vertical distance falls to about 0.10 eV.", "HSE06 puts a band edge in another valley, so the masses may differ from these.", "The magnetic cell is twice as large as the crystal's primitive cell. That folds the bands, so the next band can be the same one, brought from another wavevector."]}, "run_times": {"this_property": ["r²SCAN+rVV10 single point with band energies, 6 runs (8 atoms, 256 k-points, spin-polarised): from 21 s (bands at 1 k-point) to 87 s (bands at 287 k-points) on 16 vCPUs (Intel Xeon), summing to 5.1 min.", "BoltzTraP2, band interpolation and Boltzmann transport (8 atoms, 16 bands, 364 irreducible k-points): 19 s on 4 vCPUs (AMD EPYC).", "Together these used 83 vCPU-minutes."]}}